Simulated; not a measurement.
{"formula": "Sr2Te3O8", "space_group": "C2/c", "property": "infrared spectrum", "method": {"name": "r²SCAN, from the harmonic vibrations at Γ and the Born charges", "program": "dft", "known_error": "In our tests of r²SCAN on 200 measured infrared and Raman lines of 41 crystals, half of the frequencies were within 1.6% and nine in ten within 7%, soft ones worst, but no intensity was compared with a measurement."}, "notes": ["By symmetry, the optical modes are 19Ag + 20Bg, seen in Raman spectra alone; and 18Au + 18Bu, seen in infrared spectra alone.", "Only a few kinds of bond are examined in naming a mode's motion, so it may also stretch others.", "The lines are at their harmonic, transverse frequencies. Stability away from Γ wasn't calculated. Intensities are areas, averaged over directions and for a mole of the formula as it's written. A relative one has the largest as 100, and is null where symmetry forbids the line. Brackets give the direction of the field that is absorbed. Only the main shares of the kinetic energy are given.", "The values leave out spin–orbit coupling.", "The remaining notes are on the crystal's structure and ground state.", "The gap in r²SCAN is typically 20 to 30% too narrow, by our tests."], "caution": "Some of these results are doubtful; see the notes after them.", "values": {"infrared_active_lines": 36, "strongest_line_cm-1": 561, "its_intensity_km_per_mol": 1142, "total_intensity_km_per_mol": 6828, "highest_polar_longitudinal_frequency_cm-1": 789, "lines": [{"frequency_cm-1": 19, "symmetry": "Bg", "relative_intensity": null, "raman_active": true, "kinetic_energy": "Te 79%, O 17%", "motion": "shifts Te₃O₈ groups"}, {"frequency_cm-1": 26, "symmetry": "Bg", "relative_intensity": null, "raman_active": true, "kinetic_energy": "Te 55%, Sr 24%, O 22%", "motion": "shifts Te₃O₈ groups"}, {"frequency_cm-1": 34, "symmetry": "Ag", "relative_intensity": null, "raman_active": true, "kinetic_energy": "Te 68%, O 16%, Sr 16%", "motion": "shifts Te₃O₈ groups"}, {"frequency_cm-1": 42, "symmetry": "Bu (⊥ b)", "relative_intensity": 0, "raman_active": false, "kinetic_energy": "Te 48%, Sr 30%, O 23%", "motion": "turns Te₃O₈ groups"}, {"frequency_cm-1": 58, "symmetry": "Au (∥ b)", "relative_intensity": 1, "raman_active": false, "kinetic_energy": "O 47%, Te 35%, Sr 18%", "motion": "bends Te₃O₈ groups"}, {"frequency_cm-1": 63, "symmetry": "Bu (⊥ b)", "relative_intensity": 1, "raman_active": false, "kinetic_energy": "Te 50%, Sr 27%, O 23%"}, {"frequency_cm-1": 71, "symmetry": "Ag", "relative_intensity": null, "raman_active": true, "kinetic_energy": "O 41%, Sr 31%, Te 29%", "motion": "bends Te₃O₈ groups"}, {"frequency_cm-1": 73, "symmetry": "Au (∥ b)", "relative_intensity": 0, "raman_active": false, "kinetic_energy": "Te 46%, Sr 30%, O 24%"}, {"frequency_cm-1": 73, "symmetry": "Bg", "relative_intensity": null, "raman_active": true, "kinetic_energy": "Te 50%, O 26%, Sr 24%"}, {"frequency_cm-1": 87, "symmetry": "Bg", "relative_intensity": null, "raman_active": true, "kinetic_energy": "O 65%, Te 23%", "motion": "bends Te₃O₈ groups"}, {"frequency_cm-1": 91, "symmetry": "Ag", "relative_intensity": null, "raman_active": true, "kinetic_energy": "Te 67%, O 20%", "motion": "turns Te₃O₈ groups"}, {"frequency_cm-1": 93, "symmetry": "Bg", "relative_intensity": null, "raman_active": true, "kinetic_energy": "Te 42%, O 39%, Sr 18%"}, {"frequency_cm-1": 96, "symmetry": "Bu (⊥ b)", "relative_intensity": 4, "raman_active": false, "kinetic_energy": "O 69%, Te 26%", "motion": "bends Te₃O₈ groups"}, {"frequency_cm-1": 99, "symmetry": "Ag", "relative_intensity": null, "raman_active": true, "kinetic_energy": "Te 56%, Sr 23%, O 21%", "motion": "bends Te₃O₈ groups"}, {"frequency_cm-1": 101, "symmetry": "Au (∥ b)", "relative_intensity": 0, "raman_active": false, "kinetic_energy": "Te 53%, Sr 29%, O 18%"}, {"frequency_cm-1": 107, "symmetry": "Bu (⊥ b)", "relative_intensity": 9, "raman_active": false, "kinetic_energy": "O 45%, Te 44%"}, {"frequency_cm-1": 111, "symmetry": "Ag", "relative_intensity": null, "raman_active": true, "kinetic_energy": "Sr 48%, Te 38%"}, {"frequency_cm-1": 116, "symmetry": "Au (∥ b)", "relative_intensity": 0, "raman_active": false, "kinetic_energy": "Te 52%, O 29%, Sr 19%", "motion": "bends Te₃O₈ groups"}, {"frequency_cm-1": 125, "symmetry": "Bg", "relative_intensity": null, "raman_active": true, "kinetic_energy": "Te 48%, O 36%, Sr 16%", "motion": "bends Te₃O₈ groups"}, {"frequency_cm-1": 129, "symmetry": "Bu (⊥ b)", "relative_intensity": 7, "raman_active": false, "kinetic_energy": "Te 49%, Sr 30%, O 21%"}, {"frequency_cm-1": 131, "symmetry": "Bg", "relative_intensity": null, "raman_active": true, "kinetic_energy": "Sr 61%, Te 30%"}, {"frequency_cm-1": 136, "symmetry": "Au (∥ b)", "relative_intensity": 0, "raman_active": false, "kinetic_energy": "Sr 52%, Te 32%, O 16%"}, {"frequency_cm-1": 144, "symmetry": "Ag", "relative_intensity": null, "raman_active": true, "kinetic_energy": "O 53%, Sr 35%"}, {"frequency_cm-1": 150, "symmetry": "Bu (⊥ b)", "relative_intensity": 4, "raman_active": false, "kinetic_energy": "O 80%", "motion": "bends Te₃O₈ groups"}, {"frequency_cm-1": 151, "symmetry": "Bg", "relative_intensity": null, "raman_active": true, "kinetic_energy": "O 46%, Te 30%, Sr 23%", "motion": "bends Te₃O₈ groups"}, {"frequency_cm-1": 160, "symmetry": "Au (∥ b)", "relative_intensity": 0, "raman_active": false, "kinetic_energy": "O 56%, Sr 23%, Te 21%", "motion": "bends Te₃O₈ groups"}, {"frequency_cm-1": 162, "symmetry": "Ag", "relative_intensity": null, "raman_active": true, "kinetic_energy": "Sr 64%, Te 24%"}, {"frequency_cm-1": 170, "symmetry": "Ag", "relative_intensity": null, "raman_active": true, "kinetic_energy": "O 49%, Sr 34%, Te 16%", "motion": "bends Te₃O₈ groups"}, {"frequency_cm-1": 170, "symmetry": "Au (∥ b)", "relative_intensity": 8, "raman_active": false, "kinetic_energy": "Sr 66%, Te 21%"}, {"frequency_cm-1": 176, "symmetry": "Bu (⊥ b)", "relative_intensity": 14, "raman_active": false, "kinetic_energy": "Sr 53%, Te 31%, O 16%"}, {"frequency_cm-1": 183, "symmetry": "Bg", "relative_intensity": null, "raman_active": true, "kinetic_energy": "Sr 48%, O 27%, Te 25%"}, {"frequency_cm-1": 193, "symmetry": "Bu (⊥ b)", "relative_intensity": 4, "raman_active": false, "kinetic_energy": "Sr 53%, Te 33%"}, {"frequency_cm-1": 193, "symmetry": "Au (∥ b)", "relative_intensity": 0, "raman_active": false, "kinetic_energy": "O 70%, Sr 21%", "motion": "bends Te₃O₈ groups"}, {"frequency_cm-1": 197, "symmetry": "Bg", "relative_intensity": null, "raman_active": true, "kinetic_energy": "Sr 46%, O 34%, Te 20%"}, {"frequency_cm-1": 211, "symmetry": "Ag", "relative_intensity": null, "raman_active": true, "kinetic_energy": "O 61%, Sr 28%", "motion": "bends Te₃O₈ groups"}, {"frequency_cm-1": 218, "symmetry": "Bu (⊥ b)", "relative_intensity": 37, "raman_active": false, "kinetic_energy": "O 77%", "motion": "bends Te₃O₈ groups"}, {"frequency_cm-1": 227, "symmetry": "Bg", "relative_intensity": null, "raman_active": true, "kinetic_energy": "O 75%", "motion": "bends Te₃O₈ groups"}, {"frequency_cm-1": 236, "symmetry": "Bu (⊥ b)", "relative_intensity": 45, "raman_active": false, "kinetic_energy": "O 73%, Sr 19%", "motion": "bends Te₃O₈ groups"}, {"frequency_cm-1": 254, "symmetry": "Au (∥ b)", "relative_intensity": 17, "raman_active": false, "kinetic_energy": "O 92%", "motion": "bends Te₃O₈ groups"}, {"frequency_cm-1": 288, "symmetry": "Ag", "relative_intensity": null, "raman_active": true, "kinetic_energy": "O 92%", "motion": "bends Te₃O₈ groups"}, {"frequency_cm-1": 290, "symmetry": "Bg", "relative_intensity": null, "raman_active": true, "kinetic_energy": "O 89%", "motion": "bends Te₃O₈ groups"}, {"frequency_cm-1": 300, "symmetry": "Ag", "relative_intensity": null, "raman_active": true, "kinetic_energy": "O 87%", "motion": "bends Te₃O₈ groups"}, {"frequency_cm-1": 303, "symmetry": "Au (∥ b)", "relative_intensity": 1, "raman_active": false, "kinetic_energy": "O 82%, Te 16%", "motion": "bends Te₃O₈ groups"}, {"frequency_cm-1": 319, "symmetry": "Ag", "relative_intensity": null, "raman_active": true, "kinetic_energy": "O 89%", "motion": "bends Te₃O₈ groups"}, {"frequency_cm-1": 323, "symmetry": "Bu (⊥ b)", "relative_intensity": 43, "raman_active": false, "kinetic_energy": "O 88%", "motion": "bends Te₃O₈ groups"}, {"frequency_cm-1": 325, "symmetry": "Bg", "relative_intensity": null, "raman_active": true, "kinetic_energy": "O 83%", "motion": "bends Te₃O₈ groups"}, {"frequency_cm-1": 330, "symmetry": "Au (∥ b)", "relative_intensity": 10, "raman_active": false, "kinetic_energy": "O 91%", "motion": "bends Te₃O₈ groups"}, {"frequency_cm-1": 344, "symmetry": "Ag", "relative_intensity": null, "raman_active": true, "kinetic_energy": "O 92%", "motion": "bends Te₃O₈ groups"}, {"frequency_cm-1": 346, "symmetry": "Au (∥ b)", "relative_intensity": 0, "raman_active": false, "kinetic_energy": "O 91%", "motion": "bends Te₃O₈ groups"}, {"frequency_cm-1": 350, "symmetry": "Bu (⊥ b)", "relative_intensity": 35, "raman_active": false, "kinetic_energy": "O 87%", "motion": "bends Te₃O₈ groups"}, {"frequency_cm-1": 353, "symmetry": "Bg", "relative_intensity": null, "raman_active": true, "kinetic_energy": "O 83%", "motion": "bends Te₃O₈ groups"}, {"frequency_cm-1": 399, "symmetry": "Ag", "relative_intensity": null, "raman_active": true, "kinetic_energy": "O 95%", "motion": "bends Te₃O₈ groups"}, {"frequency_cm-1": 401, "symmetry": "Au (∥ b)", "relative_intensity": 1, "raman_active": false, "kinetic_energy": "O 95%", "motion": "bends Te₃O₈ groups"}, {"frequency_cm-1": 406, "symmetry": "Bu (⊥ b)", "relative_intensity": 13, "raman_active": false, "kinetic_energy": "O 92%", "motion": "bends Te₃O₈ groups"}, {"frequency_cm-1": 416, "symmetry": "Bg", "relative_intensity": null, "raman_active": true, "kinetic_energy": "O 95%", "motion": "bends Te₃O₈ groups"}, {"frequency_cm-1": 472, "symmetry": "Bu (⊥ b)", "relative_intensity": 22, "raman_active": false, "kinetic_energy": "O 96%"}, {"frequency_cm-1": 474, "symmetry": "Bg", "relative_intensity": null, "raman_active": true, "kinetic_energy": "O 96%"}, {"frequency_cm-1": 476, "symmetry": "Au (∥ b)", "relative_intensity": 18, "raman_active": false, "kinetic_energy": "O 93%", "motion": "stretches Te–O"}, {"frequency_cm-1": 477, "symmetry": "Ag", "relative_intensity": null, "raman_active": true, "kinetic_energy": "O 94%", "motion": "stretches Te–O symmetrically"}, {"frequency_cm-1": 561, "symmetry": "Bu (⊥ b)", "relative_intensity": 100, "raman_active": false, "kinetic_energy": "O 91%", "motion": "stretches Te–O antisymmetrically"}, {"frequency_cm-1": 588, "symmetry": "Bg", "relative_intensity": null, "raman_active": true, "kinetic_energy": "O 90%", "motion": "stretches Te–O antisymmetrically"}, {"frequency_cm-1": 625, "symmetry": "Au (∥ b)", "relative_intensity": 21, "raman_active": false, "kinetic_energy": "O 93%", "motion": "stretches Te–O"}, {"frequency_cm-1": 629, "symmetry": "Ag", "relative_intensity": null, "raman_active": true, "kinetic_energy": "O 93%", "motion": "stretches Te–O"}, {"frequency_cm-1": 700, "symmetry": "Ag", "relative_intensity": null, "raman_active": true, "kinetic_energy": "O 88%", "motion": "stretches Te–O antisymmetrically"}, {"frequency_cm-1": 701, "symmetry": "Bu (⊥ b)", "relative_intensity": 48, "raman_active": false, "kinetic_energy": "O 88%", "motion": "stretches Te–O antisymmetrically"}, {"frequency_cm-1": 706, "symmetry": "Bg", "relative_intensity": null, "raman_active": true, "kinetic_energy": "O 88%", "motion": "stretches Te–O antisymmetrically"}, {"frequency_cm-1": 721, "symmetry": "Au (∥ b)", "relative_intensity": 28, "raman_active": false, "kinetic_energy": "O 89%", "motion": "stretches Te–O"}, {"frequency_cm-1": 728, "symmetry": "Bu (⊥ b)", "relative_intensity": 52, "raman_active": false, "kinetic_energy": "O 87%", "motion": "stretches Te–O antisymmetrically"}, {"frequency_cm-1": 734, "symmetry": "Bg", "relative_intensity": null, "raman_active": true, "kinetic_energy": "O 90%", "motion": "stretches Te–O"}, {"frequency_cm-1": 762, "symmetry": "Bu (⊥ b)", "relative_intensity": 22, "raman_active": false, "kinetic_energy": "O 92%", "motion": "stretches Te–O"}, {"frequency_cm-1": 764, "symmetry": "Ag", "relative_intensity": null, "raman_active": true, "kinetic_energy": "O 92%", "motion": "stretches Te–O symmetrically"}, {"frequency_cm-1": 768, "symmetry": "Au (∥ b)", "relative_intensity": 16, "raman_active": false, "kinetic_energy": "O 92%", "motion": "stretches Te–O symmetrically"}, {"frequency_cm-1": 769, "symmetry": "Au (∥ b)", "relative_intensity": 9, "raman_active": false, "kinetic_energy": "O 91%", "motion": "stretches Te–O"}, {"frequency_cm-1": 770, "symmetry": "Ag", "relative_intensity": null, "raman_active": true, "kinetic_energy": "O 91%", "motion": "stretches Te–O"}, {"frequency_cm-1": 780, "symmetry": "Bg", "relative_intensity": null, "raman_active": true, "kinetic_energy": "O 90%", "motion": "stretches Te–O"}]}, "structure": {"cell": {"a": 14.113, "b": 6.149, "c": 13.058, "beta": 95.86}, "sites": [["Sr", "8f", 0.224, 0.1751, 0.3521], ["Te", "4e", 0, 0.8913, 0.25], ["Te", "8f", 0.1394, 0.1481, 0.0737], ["O", "8f", 0.0568, 0.076, 0.3501], ["O", "8f", 0.1241, 0.0874, 0.6687], ["O", "8f", 0.1951, 0.3312, 0.1753], ["O", "8f", 0.2454, 0.0065, 0.0302]], "relaxed_in": "r²SCAN", "starting_structure": "a guess, made by putting other elements into another crystal's structure, and relaxing or resizing it with learned potentials"}, "ground_state": {"method": "r²SCAN", "program": "dft", "energy_above_hull_meV_per_atom": 40, "magnetic_order": "none"}, "notes_on_the_results": {"notes": ["The Born charges, as means over directions and each element's atoms, are 2.47 for Sr, 3.00 for Te and −1.74 for O. A line's dipole needn't follow from the mean Born charges, since their principal values run from 1.26 to 5.70 for Te and from −3.67 to −0.74 for O.", "The lowest vibration at Γ, at 19 cm⁻¹, is too near zero to tell whether the crystal would distort."]}, "run_times": {"this_property": ["r²SCAN DFPT Γ-point phonons, permittivity and Born charges with their ground state (26 atoms, 24 k-points, further k-points of its own for the field's response): 3.0 min on 16 vCPUs (Intel Xeon)."]}}